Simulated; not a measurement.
{"series": "Adsorption of EtOH on β-Si₃N₄(0001), beyond DFT", "what_changes": "how the surface is ended", "about": "These values are gathered from the members' own records, and the series may have further members that aren't given here. A pair of members is compared in the methods that have both. The methods disagree on it if two put it in opposite orders, each by more than any stated margin, and it's otherwise too close to tell if one is within that margin. Signs are counted likewise. A percentage is null where the mean size is within the margin. Agreement between methods doesn't show that they're right.", "quantities": [{"quantity": "adsorption energy, in eV", "methods_and_checks": ["Plane-wave PAW DFT, with one adsorbate in a periodic slab's cell. A learned potential proposed the poses, r²SCAN+rVV10 relaxed the best, and the other functionals took its lowest structure, which they relaxed again on metals and left as it was elsewhere, so another form may be lower in them. Each value is for the lowest structure found in which the adsorbate stays whole, counted from the clean slab and the free adsorbate, and is negative for binding. A member that reacted in every start, or in effect in its lowest structure, is missing. Reactions weren't searched for and no barrier was calculated, so a member with no remark on a lower product may be only metastable too. Members can also differ in their cell, as each one's coverage shows, and unlike surfaces in their slab's thickness and in how fully they're ended. The methods beyond DFT are single points on r²SCAN+rVV10's structures. The RPA takes the whole slab and PBEsol's orbitals, and rSE adds renormalised single excitations. A CCSD(T)-corrected value is RPA+rSE's on the slab, or failing that r²SCAN+rVV10's, plus CCSD(T)'s difference from it on a capped cluster."], "members": [{"member": "bare β-Si₃N₄(0001)", "note": "0.7 per nm²; O bonded to the surface's Si at 1.80 Å; counted from a metastable form of the clean slab; the search also met a lower product of a reaction, at -4.03 eV in r²SCAN+rVV10; in r²SCAN+rVV10 its class is unchecked against measurements; its own record has a doubt; in CCSD(T) its class is unchecked against measurements. ", "CCSD(T)-corrected": -1.88, "RPA+rSE": -1.78, "RPA": -1.7, "r²SCAN+rVV10": -1.89, "rev-vdW-DF2": -1.68, "RPBE-D3": -1.5, "HSE06-D3": -1.9, "ωB97M-V": -1.94}, {"member": "β-Si₃N₄(0001) with 6.0 F and 6.0 NH per nm²", "note": "0.7 per nm²; hydrogen-bonded; in r²SCAN+rVV10 its class is unchecked against measurements; in CCSD(T) its class is unchecked against measurements", "CCSD(T)-corrected": -0.51, "RPA+rSE": -0.55, "RPA": -0.44, "r²SCAN+rVV10": -0.58, "rev-vdW-DF2": -0.51, "RPBE-D3": -0.51, "HSE06-D3": -0.54, "ωB97M-V": -0.58}, {"member": "β-Si₃N₄(0001) with 6.0 NH₂ and 6.0 NH per nm²", "note": "0.7 per nm²; hydrogen-bonded; in r²SCAN+rVV10 its class is unchecked against measurements; in CCSD(T) its class is unchecked against measurements", "CCSD(T)-corrected": -0.49, "RPA+rSE": -0.53, "RPA": -0.42, "r²SCAN+rVV10": -0.57, "rev-vdW-DF2": -0.52, "RPBE-D3": -0.58, "HSE06-D3": -0.55, "ωB97M-V": -0.54}, {"member": "β-Si₃N₄(0001) with 6.0 OH and 6.0 NH per nm²", "note": "0.7 per nm²; hydrogen-bonded; counted from a metastable form of the clean slab; in r²SCAN+rVV10 its class is unchecked against measurements; in CCSD(T) its class is unchecked against measurements", "CCSD(T)-corrected": -0.7, "RPA+rSE": -0.74, "RPA": -0.63, "r²SCAN+rVV10": -0.79, "rev-vdW-DF2": -0.73, "RPBE-D3": -0.66, "HSE06-D3": -0.75, "ωB97M-V": -0.76}], "agreement": {"margin": 0.05, "all methods": {"on_each_member's_sign": {"agree": 4, "disagree": 0}, "on_each_pair's_order": {"agree": 5, "disagree": 0, "too_close_to_tell": 1}}, "RPA+rSE against CCSD(T)-corrected": {"on_each_member's_sign": {"agree": 4, "disagree": 0}, "on_each_pair's_order": {"agree": 5, "disagree": 0, "too_close_to_tell": 1}, "mean_difference": -0.005, "mean_absolute_difference_as_percent_of_the_mean_size": 6.1, "mean_absolute_difference_in_changes_between_members_as_percent_of_their_mean_size": 9.6}, "RPA against CCSD(T)-corrected": {"on_each_member's_sign": {"agree": 4, "disagree": 0}, "on_each_pair's_order": {"agree": 5, "disagree": 0, "too_close_to_tell": 1}, "mean_difference": 0.0975, "mean_absolute_difference_as_percent_of_the_mean_size": 10.9, "mean_absolute_difference_in_changes_between_members_as_percent_of_their_mean_size": 7.6}, "r²SCAN+rVV10 against CCSD(T)-corrected": {"on_each_member's_sign": {"agree": 4, "disagree": 0}, "on_each_pair's_order": {"agree": 5, "disagree": 0, "too_close_to_tell": 1}, "mean_difference": -0.0625, "mean_absolute_difference_as_percent_of_the_mean_size": 7.0, "mean_absolute_difference_in_changes_between_members_as_percent_of_their_mean_size": 5.7}, "rev-vdW-DF2 against CCSD(T)-corrected": {"on_each_member's_sign": {"agree": 4, "disagree": 0}, "on_each_pair's_order": {"agree": 5, "disagree": 0, "too_close_to_tell": 1}, "mean_difference": 0.035, "mean_absolute_difference_as_percent_of_the_mean_size": 7.3, "mean_absolute_difference_in_changes_between_members_as_percent_of_their_mean_size": 16.5}, "RPBE-D3 against CCSD(T)-corrected": {"on_each_member's_sign": {"agree": 4, "disagree": 0}, "on_each_pair's_order": {"agree": 5, "disagree": 0, "too_close_to_tell": 1}, "mean_difference": 0.0825, "mean_absolute_difference_as_percent_of_the_mean_size": 14.2, "mean_absolute_difference_in_changes_between_members_as_percent_of_their_mean_size": 33.3}, "HSE06-D3 against CCSD(T)-corrected": {"on_each_member's_sign": {"agree": 4, "disagree": 0}, "on_each_pair's_order": {"agree": 5, "disagree": 0, "too_close_to_tell": 1}, "mean_difference": -0.04, "mean_absolute_difference_as_percent_of_the_mean_size": 4.5, "mean_absolute_difference_in_changes_between_members_as_percent_of_their_mean_size": 3.2}, "ωB97M-V against CCSD(T)-corrected": {"on_each_member's_sign": {"agree": 4, "disagree": 0}, "on_each_pair's_order": {"agree": 5, "disagree": 0, "too_close_to_tell": 1}, "mean_difference": -0.06, "mean_absolute_difference_as_percent_of_the_mean_size": 6.7, "mean_absolute_difference_in_changes_between_members_as_percent_of_their_mean_size": 1.4}}}]}